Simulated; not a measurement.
{"series": "Selective deposition: each precursor on a layer of Si(nPr)Cl₃ [trichloro(propyl)silane] on bare Ru(0001)", "what_changes": "the precursor", "about": "These values are gathered from the members' own records, and the series may have further members that aren't given here. A pair of members is compared in the methods that have both. The methods disagree on it if two put it in opposite orders, each by more than any stated margin, and it's otherwise too close to tell if one is within that margin. Signs are counted likewise. A percentage is null where the mean size is within the margin. Agreement between methods doesn't show that they're right.", "quantities": [{"quantity": "the whole precursor's adsorption energy on the full layer, in eV", "methods_and_checks": ["Plane-wave PAW DFT on slabs in the DFT code. Learned potentials proposed the structures, r²SCAN+rVV10 converged them, and any other method is a single point on those. Energies have no zero-point terms. Each member has the fastest of its searched reactions, by transition-state theory at 250 °C and 10 Pa, so the sort can change along the series. A product can fall back until its by-product leaves, or until a further step uses it up, which is assumed to take a second. An H atom that splits off an arriving molecule on a metal is assumed not to return. The layer is one packing in a small periodic cell, on an ideal slab, and a missing molecule repeats in every cell. A real layer has a range of gaps, and boundaries and dirt, and can spread aside to make room. A co-reactant can also change it, as by hydrolysing a silane's remaining ligands. So these numbers don't say whether a real film grows. No barrier in a layer has been checked against a measurement. Forty cases on layers were searched again, from another seed and with twice the effort. In r²SCAN+rVV10, 76 bound states moved by 0.06 eV on average (5% of the binding), and three were lower by 0.2 to 0.9 eV. 126 reactions' tops moved by 0.15 eV (13% of their mean distance from the gas's level): 12 were lower by 0.2 to 1.3 eV, and 14 higher by 0.2 to 1.0. So the fastest rate at 250 °C moved over a hundredfold on 17 of 75 faces. Both searches share their potentials and their rules for sites, and can miss the same path. These are calculated steps on ideal slabs, and no forecast of whether or where a film grows, even where the methods agree. A rule that we built on such steps called 22 of 50 published cases of selective deposition rightly (44%), where always saying “no selectivity” gets 25."], "members": [{"member": "Hf(NMe₂)₄ [tetrakis(dimethylamido)hafnium]", "r²SCAN+rVV10": -1.83, "rev-vdW-DF2": -1.33, "optB88-vdW": -1.6}, {"member": "HfCl₄ [hafnium tetrachloride]", "r²SCAN+rVV10": -2.41, "rev-vdW-DF2": -1.99, "optB88-vdW": -2.05}, {"member": "HfCp(NMe₂)₃ [(cyclopentadienyl)tris(dimethylamido)hafnium]", "r²SCAN+rVV10": -2.67, "rev-vdW-DF2": -2.3, "optB88-vdW": -2.41}, {"member": "Ru(EtCp)₂ [bis(ethylcyclopentadienyl)ruthenium]", "r²SCAN+rVV10": -1.73, "rev-vdW-DF2": -1.33, "optB88-vdW": -1.48}, {"member": "Ru(tmm)(CO)₃ [tricarbonyl(trimethylenemethane)ruthenium]", "r²SCAN+rVV10": -1.41, "rev-vdW-DF2": -1.09, "optB88-vdW": -1.16}, {"member": "RuO₄ [ruthenium tetroxide]", "r²SCAN+rVV10": -4.7, "rev-vdW-DF2": -4.09, "optB88-vdW": -4.16}], "agreement": {"margin": 0.1, "all methods": {"on_each_member's_sign": {"agree": 6, "disagree": 0}, "on_each_pair's_order": {"agree": 14, "disagree": 0, "too_close_to_tell": 1}}, "rev-vdW-DF2 against r²SCAN+rVV10": {"on_each_member's_sign": {"agree": 6, "disagree": 0}, "on_each_pair's_order": {"agree": 14, "disagree": 0, "too_close_to_tell": 1}, "mean_difference": 0.437, "mean_absolute_difference_as_percent_of_the_mean_size": 17.8, "mean_absolute_difference_in_changes_between_members_as_percent_of_their_mean_size": 9.4}, "optB88-vdW against r²SCAN+rVV10": {"on_each_member's_sign": {"agree": 6, "disagree": 0}, "on_each_pair's_order": {"agree": 14, "disagree": 0, "too_close_to_tell": 1}, "mean_difference": 0.315, "mean_absolute_difference_as_percent_of_the_mean_size": 12.8, "mean_absolute_difference_in_changes_between_members_as_percent_of_their_mean_size": 9.5}}}, {"quantity": "the energy of the fastest reaction's top on the full layer, from the reactants, in eV", "methods_and_checks": ["Plane-wave PAW DFT on slabs in the DFT code. Learned potentials proposed the structures, r²SCAN+rVV10 converged them, and any other method is a single point on those. Energies have no zero-point terms. Each member has the fastest of its searched reactions, by transition-state theory at 250 °C and 10 Pa, so the sort can change along the series. A product can fall back until its by-product leaves, or until a further step uses it up, which is assumed to take a second. An H atom that splits off an arriving molecule on a metal is assumed not to return. The layer is one packing in a small periodic cell, on an ideal slab, and a missing molecule repeats in every cell. A real layer has a range of gaps, and boundaries and dirt, and can spread aside to make room. A co-reactant can also change it, as by hydrolysing a silane's remaining ligands. So these numbers don't say whether a real film grows. No barrier in a layer has been checked against a measurement. Forty cases on layers were searched again, from another seed and with twice the effort. In r²SCAN+rVV10, 76 bound states moved by 0.06 eV on average (5% of the binding), and three were lower by 0.2 to 0.9 eV. 126 reactions' tops moved by 0.15 eV (13% of their mean distance from the gas's level): 12 were lower by 0.2 to 1.3 eV, and 14 higher by 0.2 to 1.0. So the fastest rate at 250 °C moved over a hundredfold on 17 of 75 faces. Both searches share their potentials and their rules for sites, and can miss the same path. These are calculated steps on ideal slabs, and no forecast of whether or where a film grows, even where the methods agree. A rule that we built on such steps called 22 of 50 published cases of selective deposition rightly (44%), where always saying “no selectivity” gets 25."], "members": [{"member": "Hf(NMe₂)₄ [tetrakis(dimethylamido)hafnium]", "note": "Hf(NMe₂)₄ → C₈H₂₃HfN₄* + H*, by C–H scission.", "r²SCAN+rVV10": -1.4, "rev-vdW-DF2": -0.93, "optB88-vdW": -1.09}, {"member": "HfCl₄ [hafnium tetrachloride]", "note": "HfCl₄ → HfCl₃* + Cl*. Somewhere on its path inhibitors have moved across the face, with no barrier calculated for that.", "r²SCAN+rVV10": -2.11, "rev-vdW-DF2": -1.68, "optB88-vdW": -1.66}, {"member": "HfCp(NMe₂)₃ [(cyclopentadienyl)tris(dimethylamido)hafnium]", "note": "HfCp(NMe₂)₃ → C₁₁H₂₂HfN₃* + H*, by C–H scission. Somewhere on its path inhibitors have moved across the face, with no barrier calculated for that.", "r²SCAN+rVV10": -1.48, "rev-vdW-DF2": -1.1, "optB88-vdW": -1.24}, {"member": "Ru(EtCp)₂ [bis(ethylcyclopentadienyl)ruthenium]", "note": "Ru(EtCp)₂ → C₁₄H₁₇Ru* + H*, by C–H scission. Its top is a constrained structure, and no saddle. Somewhere on its path inhibitors have moved across the face, with no barrier calculated for that.", "r²SCAN+rVV10": -0.91, "rev-vdW-DF2": -0.68, "optB88-vdW": -0.93}, {"member": "Ru(tmm)(CO)₃ [tricarbonyl(trimethylenemethane)ruthenium]", "note": "Ru(tmm)(CO)₃ → Ru(tmm)(CO)₂* + CO*. Somewhere on its path inhibitors have moved across the face, with no barrier calculated for that.", "r²SCAN+rVV10": -3.23, "rev-vdW-DF2": -2.75, "optB88-vdW": -2.68}, {"member": "RuO₄ [ruthenium tetroxide]", "note": "RuO₄ → its products* (Ru–O parted). It's taken to have no barrier, which DFT didn't test."}], "agreement": {"margin": 0.1, "all methods": {"on_each_member's_sign": {"agree": 5, "disagree": 0}, "on_each_pair's_order": {"agree": 9, "disagree": 0, "too_close_to_tell": 1}}, "rev-vdW-DF2 against r²SCAN+rVV10": {"on_each_member's_sign": {"agree": 5, "disagree": 0}, "on_each_pair's_order": {"agree": 9, "disagree": 0, "too_close_to_tell": 1}, "mean_difference": 0.398, "mean_absolute_difference_as_percent_of_the_mean_size": 21.8, "mean_absolute_difference_in_changes_between_members_as_percent_of_their_mean_size": 11.0}, "optB88-vdW against r²SCAN+rVV10": {"on_each_member's_sign": {"agree": 5, "disagree": 0}, "on_each_pair's_order": {"agree": 9, "disagree": 0, "too_close_to_tell": 1}, "mean_difference": 0.306, "mean_absolute_difference_as_percent_of_the_mean_size": 17.2, "mean_absolute_difference_in_changes_between_members_as_percent_of_their_mean_size": 25.2}}}, {"quantity": "the whole precursor's adsorption energy on the layer with one molecule missing, in eV", "methods_and_checks": ["Plane-wave PAW DFT on slabs in the DFT code. Learned potentials proposed the structures, r²SCAN+rVV10 converged them, and any other method is a single point on those. Energies have no zero-point terms. Each member has the fastest of its searched reactions, by transition-state theory at 250 °C and 10 Pa, so the sort can change along the series. A product can fall back until its by-product leaves, or until a further step uses it up, which is assumed to take a second. An H atom that splits off an arriving molecule on a metal is assumed not to return. The layer is one packing in a small periodic cell, on an ideal slab, and a missing molecule repeats in every cell. A real layer has a range of gaps, and boundaries and dirt, and can spread aside to make room. A co-reactant can also change it, as by hydrolysing a silane's remaining ligands. So these numbers don't say whether a real film grows. No barrier in a layer has been checked against a measurement. Forty cases on layers were searched again, from another seed and with twice the effort. In r²SCAN+rVV10, 76 bound states moved by 0.06 eV on average (5% of the binding), and three were lower by 0.2 to 0.9 eV. 126 reactions' tops moved by 0.15 eV (13% of their mean distance from the gas's level): 12 were lower by 0.2 to 1.3 eV, and 14 higher by 0.2 to 1.0. So the fastest rate at 250 °C moved over a hundredfold on 17 of 75 faces. Both searches share their potentials and their rules for sites, and can miss the same path. These are calculated steps on ideal slabs, and no forecast of whether or where a film grows, even where the methods agree. A rule that we built on such steps called 22 of 50 published cases of selective deposition rightly (44%), where always saying “no selectivity” gets 25."], "members": [{"member": "Hf(NMe₂)₄ [tetrakis(dimethylamido)hafnium]", "r²SCAN+rVV10": -4.05, "rev-vdW-DF2": -3.24, "optB88-vdW": -3.28}, {"member": "HfCl₄ [hafnium tetrachloride]", "r²SCAN+rVV10": -3.0, "rev-vdW-DF2": -2.5, "optB88-vdW": -2.51}, {"member": "HfCp(NMe₂)₃ [(cyclopentadienyl)tris(dimethylamido)hafnium]", "r²SCAN+rVV10": -3.74, "rev-vdW-DF2": -2.96, "optB88-vdW": -2.96}, {"member": "Ru(EtCp)₂ [bis(ethylcyclopentadienyl)ruthenium]", "r²SCAN+rVV10": -2.85, "rev-vdW-DF2": -2.38, "optB88-vdW": -2.39}, {"member": "Ru(tmm)(CO)₃ [tricarbonyl(trimethylenemethane)ruthenium]", "r²SCAN+rVV10": -3.81, "rev-vdW-DF2": -3.24, "optB88-vdW": -3.07}, {"member": "RuO₄ [ruthenium tetroxide]", "r²SCAN+rVV10": -4.78, "rev-vdW-DF2": -4.19, "optB88-vdW": -4.24}], "agreement": {"margin": 0.1, "all methods": {"on_each_member's_sign": {"agree": 6, "disagree": 0}, "on_each_pair's_order": {"agree": 13, "disagree": 0, "too_close_to_tell": 2}}, "rev-vdW-DF2 against r²SCAN+rVV10": {"on_each_member's_sign": {"agree": 6, "disagree": 0}, "on_each_pair's_order": {"agree": 13, "disagree": 0, "too_close_to_tell": 2}, "mean_difference": 0.62, "mean_absolute_difference_as_percent_of_the_mean_size": 16.7, "mean_absolute_difference_in_changes_between_members_as_percent_of_their_mean_size": 19.9}, "optB88-vdW against r²SCAN+rVV10": {"on_each_member's_sign": {"agree": 6, "disagree": 0}, "on_each_pair's_order": {"agree": 14, "disagree": 0, "too_close_to_tell": 1}, "mean_difference": 0.63, "mean_absolute_difference_as_percent_of_the_mean_size": 17.0, "mean_absolute_difference_in_changes_between_members_as_percent_of_their_mean_size": 20.5}}}, {"quantity": "the energy of the fastest reaction's top on the layer with one molecule missing, from the reactants, in eV", "methods_and_checks": ["Plane-wave PAW DFT on slabs in the DFT code. Learned potentials proposed the structures, r²SCAN+rVV10 converged them, and any other method is a single point on those. Energies have no zero-point terms. Each member has the fastest of its searched reactions, by transition-state theory at 250 °C and 10 Pa, so the sort can change along the series. A product can fall back until its by-product leaves, or until a further step uses it up, which is assumed to take a second. An H atom that splits off an arriving molecule on a metal is assumed not to return. The layer is one packing in a small periodic cell, on an ideal slab, and a missing molecule repeats in every cell. A real layer has a range of gaps, and boundaries and dirt, and can spread aside to make room. A co-reactant can also change it, as by hydrolysing a silane's remaining ligands. So these numbers don't say whether a real film grows. No barrier in a layer has been checked against a measurement. Forty cases on layers were searched again, from another seed and with twice the effort. In r²SCAN+rVV10, 76 bound states moved by 0.06 eV on average (5% of the binding), and three were lower by 0.2 to 0.9 eV. 126 reactions' tops moved by 0.15 eV (13% of their mean distance from the gas's level): 12 were lower by 0.2 to 1.3 eV, and 14 higher by 0.2 to 1.0. So the fastest rate at 250 °C moved over a hundredfold on 17 of 75 faces. Both searches share their potentials and their rules for sites, and can miss the same path. These are calculated steps on ideal slabs, and no forecast of whether or where a film grows, even where the methods agree. A rule that we built on such steps called 22 of 50 published cases of selective deposition rightly (44%), where always saying “no selectivity” gets 25."], "members": [{"member": "Hf(NMe₂)₄ [tetrakis(dimethylamido)hafnium]", "note": "Hf(NMe₂)₄ → C₈H₂₃HfN₄* + H*, by C–H scission. Somewhere on its path inhibitors have moved across the face, with no barrier calculated for that.", "r²SCAN+rVV10": -3.56, "rev-vdW-DF2": -2.79, "optB88-vdW": -2.74}, {"member": "HfCl₄ [hafnium tetrachloride]", "note": "HfCl₄ → HfCl₃* + Cl*. Somewhere on its path inhibitors have moved across the face, with no barrier calculated for that.", "r²SCAN+rVV10": -2.86, "rev-vdW-DF2": -2.36, "optB88-vdW": -2.34}, {"member": "HfCp(NMe₂)₃ [(cyclopentadienyl)tris(dimethylamido)hafnium]", "note": "HfCp(NMe₂)₃ → C₁₁H₂₂HfN₃* + H*, by C–H scission. Somewhere on its path inhibitors have moved across the face, with no barrier calculated for that.", "r²SCAN+rVV10": -3.34, "rev-vdW-DF2": -2.58, "optB88-vdW": -2.49}, {"member": "Ru(EtCp)₂ [bis(ethylcyclopentadienyl)ruthenium]", "note": "Ru(EtCp)₂ → C₁₄H₁₇Ru* + H*, by C–H scission.", "r²SCAN+rVV10": -2.5, "rev-vdW-DF2": -2.0, "optB88-vdW": -1.9}, {"member": "Ru(tmm)(CO)₃ [tricarbonyl(trimethylenemethane)ruthenium]", "note": "Ru(tmm)(CO)₃ → Ru(tmm)(CO)₂* + CO*. Somewhere on its path inhibitors have moved across the face, with no barrier calculated for that.", "r²SCAN+rVV10": -3.82, "rev-vdW-DF2": -3.26, "optB88-vdW": -3.2}, {"member": "RuO₄ [ruthenium tetroxide]", "note": "RuO₄ → its products* (Ru–O parted). It's taken to have no barrier, which DFT didn't test. Somewhere on its path inhibitors have moved across the face, with no barrier calculated for that."}], "agreement": {"margin": 0.1, "all methods": {"on_each_member's_sign": {"agree": 5, "disagree": 0}, "on_each_pair's_order": {"agree": 10, "disagree": 0}}, "rev-vdW-DF2 against r²SCAN+rVV10": {"on_each_member's_sign": {"agree": 5, "disagree": 0}, "on_each_pair's_order": {"agree": 10, "disagree": 0}, "mean_difference": 0.618, "mean_absolute_difference_as_percent_of_the_mean_size": 19.2, "mean_absolute_difference_in_changes_between_members_as_percent_of_their_mean_size": 24.0}, "optB88-vdW against r²SCAN+rVV10": {"on_each_member's_sign": {"agree": 5, "disagree": 0}, "on_each_pair's_order": {"agree": 10, "disagree": 0}, "mean_difference": 0.682, "mean_absolute_difference_as_percent_of_the_mean_size": 21.2, "mean_absolute_difference_in_changes_between_members_as_percent_of_their_mean_size": 26.3}}}]}